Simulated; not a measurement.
{"formula": "Fr2AgAuCl6", "space_group": "I4/mmm", "property": "Bader charges", "method": {"name": "r²SCAN+rVV10, with Bader's analysis of the density", "program": "our DFT code", "known_error": "In our tests on over 100 crystals, our DFT code's and VASP's mean charges of an element differed by 0.01 e in the median, and by about 0.3 e at most, in perchlorates, where our DFT code's match a calculation with all the electrons."}, "notes": ["Sites are numbered by element in the order of the structure's list, and are given only where an element's atoms differ by 0.05 e or more.", "A Bader charge is not an oxidation state: in a salt it's usually smaller, and in an alloy it also counts how the atoms share the space.", "Our own script averages the atoms' charges, and gives any maximum of the density on a bond between two like atoms of a non-metal or metalloid to those atoms.", "The values leave out spin–orbit coupling.", "The remaining notes are on the crystal's structure and ground state.", "Rough estimates, from structures that learned potentials relaxed, put some other structures of this formula higher, and DFT didn't calculate them.", "Nearly all the compounds of Fr from which the hull is built are copies of like elements' compounds, so a missing competing phase is likelier than usual.", "r²SCAN+rVV10 puts Cu's and Ag's filled d levels too high, so such a compound's gap is typically 1 to 2 eV too narrow, and can close."], "values": {"mean_charges_e": {"Fr": 0.89, "Ag": 0.68, "Au": 0.78, "Cl": -0.54}, "charges_of_unlike_sites_e": {"Cl1": -0.65, "Cl2": -0.49}, "mean_basin_volumes_Å3": {"Fr": 40.7, "Ag": 18.0, "Au": 18.9, "Cl": 28.8}}, "structure": {"cell": {"a": 7.253, "c": 11.071}, "sites": [["Fr", "4d", 0, 0.5, 0.25], ["Ag", "2a", 0, 0, 0], ["Au", "2b", 0, 0, 0.5], ["Cl", "4e", 0, 0, 0.2165], ["Cl", "8h", 0.2716, 0.2716, 0]], "relaxed_in": "r²SCAN+rVV10", "starting_structure": "a guess, made by putting other elements into another crystal's structure, with its cell estimated from like compounds, by learned potentials and a fit to DFT's volumes"}, "ground_state": {"method": "r²SCAN+rVV10", "program": "our DFT code", "energy_above_hull_meV_per_atom": 0, "magnetic_order": "none"}, "run_times": {"this_property": ["Our DFT code, r²SCAN+rVV10 single point with Bader charges (10 atoms, 5×5×5 k-mesh): 18 s on 4 vCPUs (AMD EPYC)."]}}